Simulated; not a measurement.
{"property": "cleavage with guests", "host": "Ru", "host_structure": "hcp", "plane": "(0 0 0 1)", "guest": "Ir on Ru sites", "coverage": "3.95 per nm², which is 1 in 4 of the plane's own cells", "series": ["The cleavage of hcp Ru on (0 0 0 1), with guests on Ru sites, 1 in 4 cells", "The cleavage of hcp Ru on (0 0 0 1), with Ir on Ru sites"], "definition": "The guests lie in an ordered sheet at the cut. The work of separation is the energy to part the crystal at a cut, per unit area, and so is the sum of the two new faces' energies. The rigid one moves the two sides apart with no atom relaxed, and the traction is its slope with the opening. The relaxed work's change for each guest is the guest's energy on the new face less that in the crystal, which is the segregation energy in Rice and Wang's theory of embrittlement. A negative one weakens the crystal. The number of guests is fixed, as in a fast fracture, and every cell is neutral. The relaxed work takes them from their lowest form in the crystal to their lowest on a face, and the rigid one parts the crystal as it has relaxed around them. The rigid values are those of one cut. The cut one layer further along, or one that leaves the guests on the other half, can be weaker. Other defects of the same atoms in the crystal, such as an interstitial guest beside a vacancy, weren't searched, and may be lower. The z axis is the plane's normal, so a slab's upper face is (0 0 0 1).", "method": "r²SCAN in VASP 6.6.1 (a patched build), on 32 sites that are 17.0 Å thick, in a cell of 5.41 × 5.41 Å at 60°, with about 12.5 Å of vacuum once they're apart. The learned potential PET-MAD ranked the plane's cuts, of which r²SCAN's lowest was taken, and searched the clean faces for a reconstruction in this cell. It then relaxed the guest from the faces' outermost Ru sites, and from each sort of Ru site in the crystal, in 22 relaxations. r²SCAN relaxed the lowest forms, and every value and structure here is DFT's. In the crystal the plane's lattice and the cell's lean were held, and its height relaxed on the coarser mesh, so the traction at no opening isn't quite zero. Moments were tried with the guest in the crystal and on a face. In the guest's relaxations, the host's own atoms were given moments only on a face whose clean form has some. Proposed forms in which a layer peels off, or a whole dense plane of a clean face slides onto other sites, were left out, since in a metastable crystal they begin another phase. The slab's middle, with 8 of its atoms, was held as in the crystal. The rest was relaxed on 25 k-points, and the energy is on 75 k-points, with Methfessel–Paxton smearing of 0.16 eV and, where its faces differ, a dipole correction. A relaxation had that only if the slab has a gap and its two vacuum levels differ by over 1 eV. The closed cell has the same points in the plane, and its cut was opened by lengthening its third vector, with fewer points along that as it opens, which can move the curve's tail by up to 3% of the work. All values are from plane waves to 600 eV and the PAW datasets Ru_sv_GW and Ir_sv_GW. Stresses were corrected for the basis's Pulay stress. Moments, parallel on each face, were tried on any d elements among the atoms that lose bonds. A magnetic state is given if it's over 4 meV lower, so where moments are just setting in, a traction can be too high by a few per cent of the peak. PBEsol, RPBE and r²SCAN+rVV10 repeated the key energies, and the traction at r²SCAN's peak, as single points on its structures, strained to their own lattices, but for r²SCAN+rVV10, which is on r²SCAN's. The other functionals had the starting moments of r²SCAN's magnetic states, and tried no others. Bader's charges are from critic2. Neighbours are listed out to 3.22 Å, or to 1.22 times the nearest one's distance if that is more, and gaps are those on the k-mesh. There is no spin–orbit coupling, zero-point motion or temperature.", "known_errors": "On the cases calculated so far, the main method missed its check against published measurements, most of them taken from abstracts or at second hand: against solutes' measured enthalpies of segregation to elements' surfaces, the sign was right in 63 of 69. The size was off by 85% (0.33 eV) at the median of 30, and typically 1.7 times the measured one, and the order was right in 87% of the pairs whose measurements differ by over 30%. In a few tests, a finer k-mesh, a thicker slab or single points in a second code, our DFT code, moved a guest's change in the relaxed work by about 0.01 eV, or under 1% of its cell's work. A harder search of 9 random cases moved none by over 0.01 eV. Those forms are included, but a face, or a guest on a site, may have a lower one too. The changes in the rigid work and the traction depend far more on the guest's form, and on how it lies to the cut: with N in AlN, two equally low forms give the first as 0.0 and −1.0 eV. ", "change_in_the_relaxed_work_eV_per_guest": {"r2SCAN": -0.2, "PBEsol": -0.21, "RPBE": -0.19, "r2SCAN+rVV10": -0.16}, "agreement_on_that_change": "The methods agree on the sign. They span 0.05 eV, or 26% of their mean size.", "change_in_the_relaxed_work_percent": {"r2SCAN": -2.2, "PBEsol": -2.1, "RPBE": -2.4, "r2SCAN+rVV10": -1.6}, "change_in_the_rigid_work_eV_per_guest": {"r2SCAN": -0.28, "PBEsol": -0.28, "RPBE": -0.26, "r2SCAN+rVV10": -0.26}, "change_in_the_peak_traction_percent": {"r2SCAN": -1.0, "PBEsol": -0.8, "RPBE": -0.8, "r2SCAN+rVV10": -0.8}, "agreement_on_the_traction's_change": "Every method is within 1.5 percentage points of zero.", "relaxed_work_of_separation_J_per_m2": {"with_guests": {"r2SCAN": 5.61, "PBEsol": 5.99, "RPBE": 4.75, "r2SCAN+rVV10": 6.42}, "clean": {"r2SCAN": 5.74, "PBEsol": 6.12, "RPBE": 4.87, "r2SCAN+rVV10": 6.53}}, "peak_traction_GPa": {"with_guests": {"r2SCAN": 39.2, "PBEsol": 41.8, "RPBE": 34.6, "r2SCAN+rVV10": 41.7}, "clean": {"r2SCAN": 39.6, "PBEsol": 42.1, "RPBE": 34.9, "r2SCAN+rVV10": 42.0}}, "cut": {"bonds_broken_in_the_cell": "12 Ru–Ru of 2.64 Å", "outermost_atoms": "4 Ru on both faces", "gap_between_its_atomic_planes_ang": 2.13}, "perfect_crystal_r2SCAN": {"space_group": "P6_3/mmc (194)", "conventional_cell_to_which_the_indices_refer": {"a_ang": 2.704, "c_ang": 4.26, "gamma": 120.0}, "atoms": [{"element": "Ru", "neighbours_ang": "6 Ru at 2.641, 6 Ru at 2.704", "bader_charge_e": 0.0}]}, "guest_in_the_crystal_r2SCAN": {"distance_from_the_cut's_middle_ang": 1.07, "neighbours_ang": "6 Ru at 2.648, 6 Ru at 2.704", "bader_charge_e": -0.41, "expansion_along_the_normal_on_the_coarser_mesh_ang": -0.05, "that_on_the_finer_mesh_estimated_from_its_remaining_stress_ang": 0.02, "starts_on_the_coarser_mesh": [{"start": "one of the search's", "ended": "as the one given"}], "structure": {"cell_ang": [[5.408, 0.0, 0.0], [2.704, 4.684, 0.0], [0.0, 0.0, 16.99]], "atoms_ang": ["Ru -1.352 -0.784 1.074", "Ru -1.352 0.781 3.194", "Ru -1.352 -0.781 5.312", "Ru -1.352 0.781 7.433", "Ru -1.352 -0.781 9.554", "Ru -1.352 0.781 11.672", "Ru -1.352 -0.784 13.792", "Ru 0.003 1.563 1.074", "Ru 0.001 3.122 3.189", "Ru 0.000 1.562 5.312", "Ru 0.000 3.122 7.433", "Ru 0.000 1.562 9.554", "Ru 0.001 3.122 11.677", "Ru 0.003 1.563 13.792", "Ru 0.001 3.122 15.928", "Ru 1.352 -0.781 1.070", "Ru 1.352 0.782 3.189", "Ru 1.352 -0.781 5.311", "Ru 1.352 0.781 7.433", "Ru 1.352 -0.781 9.555", "Ru 1.352 0.782 11.677", "Ru 1.352 -0.781 13.796", "Ru 1.352 0.782 15.928", "Ru 2.701 1.563 1.074", "Ru 2.703 3.122 3.189", "Ru 2.704 1.562 5.312", "Ru 2.704 3.122 7.433", "Ru 2.704 1.562 9.554", "Ru 2.703 3.122 11.677", "Ru 2.701 1.563 13.792", "Ru 2.703 3.122 15.928", "Ir -1.352 0.781 15.928"]}}, "guest_on_a_face_r2SCAN": {"face": "upper", "height_over_the_host's_outermost_atom_ang": 0.02, "neighbours_ang": "3 Ru at 2.600, 6 Ru at 2.704", "bader_charge_e": -0.46, "work_function_eV": {"upper_face": 5.13, "lower_face": 4.99}, "starts_on_the_coarser_mesh": [{"start": "one of the search's", "ended": "as the one given"}], "structure": {"cell_ang": [[5.408, 0.0, 0.0], [2.704, 4.684, 0.0], [0.0, 0.0, 27.4]], "atoms_ang": ["Ru -1.351 -0.782 6.338", "Ru -1.351 0.780 8.383", "Ru -1.351 -0.780 10.517", "Ru -1.351 0.780 12.641", "Ru -1.351 -0.781 14.771", "Ru -1.351 0.780 16.889", "Ru -1.351 -0.780 19.022", "Ru 0.002 1.561 6.338", "Ru 0.001 3.122 8.382", "Ru 0.001 1.561 10.517", "Ru 0.001 3.122 12.641", "Ru 0.001 1.561 14.771", "Ru 0.001 3.122 16.895", "Ru 0.001 1.561 19.022", "Ru 0.004 3.120 21.079", "Ru 1.353 -0.781 6.339", "Ru 1.353 0.780 8.382", "Ru 1.353 -0.781 10.520", "Ru 1.353 0.780 12.641", "Ru 1.353 -0.781 14.771", "Ru 1.353 0.780 16.895", "Ru 1.353 -0.781 19.035", "Ru 1.353 0.784 21.079", "Ru 2.705 1.561 6.338", "Ru 2.706 3.122 8.382", "Ru 2.706 1.561 10.517", "Ru 2.705 3.122 12.641", "Ru 2.705 1.561 14.771", "Ru 2.706 3.122 16.895", "Ru 2.706 1.561 19.022", "Ru 2.702 3.120 21.079", "Ir -1.351 0.780 21.102"]}}, "clean_slab_r2SCAN": {"work_function_eV": 4.99, "largest_move_from_the_crystal's_sites_ang": 0.09}, "rigid_opening_with_guests_r2SCAN": {"columns": ["opening_ang", "energy_J_per_m2", "traction_GPa"], "rows": ["0 | 0.0 | -2.2", "0.25 | 0.475 | 32.8", "0.45 | 1.206 | 39.0", "0.51 | 1.439 | 39.2", "0.65 | 1.979 | 38.3", "0.9 | 2.878 | 33.6", "1.4 | 4.238 | 21.0", "2.2 | 5.278 | 7.07", "apart | 5.741 | –"]}, "rigid_opening_clean_r2SCAN": {"columns": ["opening_ang", "energy_J_per_m2", "traction_GPa"], "rows": ["0 | 0.0 | 0.15", "0.25 | 0.514 | 33.9", "0.45 | 1.261 | 39.5", "0.5 | 1.456 | 39.6", "0.65 | 2.04 | 38.6", "0.9 | 2.95 | 34.0", "1.4 | 4.334 | 21.6", "2.2 | 5.421 | 7.57", "apart | 5.916 | –"]}, "run_times": ["r²SCAN relaxation of the crystal, in VASP (2 atoms): 491 s on 16 vCPUs (AMD EPYC).", "a search of cuts and their faces on the learned potential PET-MAD (8 atoms): 147 s on 16 vCPUs (AMD EPYC).", "r²SCAN relaxation of a slab, in VASP (8 atoms): 353 s on 16 vCPUs (AMD EPYC).", "r²SCAN trial of moments, in VASP (8 atoms): 485 s on 16 vCPUs (AMD EPYC).", "r²SCAN relaxation of a slab, from a shake, in VASP (8 atoms): 817 s on 16 vCPUs (AMD EPYC).", "a search of faces in a wider cell on the learned potential PET-MAD (32 atoms): 318 s on 16 vCPUs (AMD EPYC).", "r²SCAN relaxation of a slab, in VASP, 2 runs (32 atoms): 569 to 1,335 s each on 32 vCPUs (AMD EPYC, Intel Xeon).", "r²SCAN trial of moments, in VASP, 3 runs (32 atoms): 1,357 to 3,075 s each on 32 vCPUs (AMD EPYC, Intel Xeon).", "r²SCAN relaxation of a slab, from a shake, in VASP (32 atoms): 7,187 s on 32 vCPUs (AMD EPYC).", "a search of a guest's sites on the learned potential PET-MAD (32 atoms): 82 s on 16 vCPUs (Intel Xeon).", "r²SCAN single point of the closed cell, in VASP, 3 runs (32 atoms): 388 to 1,443 s each on 32 vCPUs (AMD EPYC, Intel Xeon).", "r²SCAN single point of a slab, in VASP, 4 runs (32 atoms): 1,122 to 15,204 s each on 32 vCPUs (AMD EPYC, Intel Xeon).", "r²SCAN single point of a partly opened cut, in VASP, 14 runs (32 atoms): 675 to 1,742 s each on 32 vCPUs (AMD EPYC, Intel Xeon).", "PBEsol relaxation of the crystal, in VASP (2 atoms): 73 s on 16 vCPUs (AMD EPYC).", "PBEsol single point of the closed cell, in VASP, 2 runs (32 atoms): 476 to 603 s each on 32 vCPUs (AMD EPYC).", "PBEsol single point of a slab, in VASP, 4 runs (32 atoms): 513 to 1,328 s each on 32 vCPUs (AMD EPYC).", "PBEsol single point of a partly opened cut, in VASP, 2 runs (32 atoms): 611 to 635 s each on 32 vCPUs (AMD EPYC, Intel Xeon).", "RPBE relaxation of the crystal, in VASP (2 atoms): 80 s on 16 vCPUs (AMD EPYC).", "RPBE single point of the closed cell, in VASP, 2 runs (32 atoms): 591 to 618 s each on 32 vCPUs (AMD EPYC, Intel Xeon).", "RPBE single point of a slab, in VASP, 4 runs (32 atoms): 513 to 926 s each on 32 vCPUs (AMD EPYC).", "RPBE single point of a partly opened cut, in VASP, 2 runs (32 atoms): 587 to 788 s each on 32 vCPUs (AMD EPYC, Intel Xeon).", "r²SCAN+rVV10 single point of the closed cell, in VASP, 2 runs (32 atoms): 766 to 886 s each on 32 vCPUs (AMD EPYC).", "r²SCAN+rVV10 single point of a slab, in VASP, 4 runs (32 atoms): 769 to 2,020 s each on 32 vCPUs (AMD EPYC, Intel Xeon).", "r²SCAN+rVV10 single point of a partly opened cut, in VASP, 2 runs (32 atoms): 1,024 to 1,291 s each on 32 vCPUs (AMD EPYC, Intel Xeon).", "r²SCAN relaxation of the crystal with its guest, in VASP (32 atoms): 1,171 s on 32 vCPUs (AMD EPYC)."]}